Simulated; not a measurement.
{"series": "Wet etching by OH⁻, with 3 further water molecules: Ge(GeH₃)–H, with H or OH on the centre", "what_changes": "the number of OH groups on the centre", "about": "These values are gathered from the members' own records, and the series may have further members that aren't given here. A pair of members is compared in the methods that have both. The methods disagree on it if two put it in opposite orders, each by more than any stated margin, and it's otherwise too close to tell if one is within that margin. Signs are counted likewise. A percentage is null where the mean size is within the margin. Agreement between methods doesn't show that they're right.", "quantities": [{"quantity": "the free-energy barrier at 25 °C, in kJ/mol, as the largest rise from the separate reactants, their complex or an intermediate", "methods_and_checks": ["Each cluster is a free molecule, whose name gives the bond that breaks after a dash, or as atoms 1 and 2 of its SMILES, and one step's rate isn't a film's etch rate. The functionals' values are def2-TZVPD single points by PySCF 2.15.1, in SMD water unless another continuum is named, on B3LYP-D4's structures, which a learned potential proposed, and with B3LYP-D4's vibrations. Any CCSD(T) is Psi4 1.11's DLPNO, with MP2's correction to the basis limit and ωB97M-V's solvation. The separate reactants are the cluster alone, and the etchant with its waters, each at 1 mol/L but for water, which is pure. Every method's barrier is along the path whose top is the lowest found by ωB97M-V, though it may start from a minimum beside that path, and every method's highest free energy is on that same path, which needn't be the lowest by the other methods. These calculations missed their check against measurements. ωB97M-V's barriers are 13 kJ/mol (17%) off on average for molecules in water, and order 49 of 53 clearly different pairs rightly, but its differences are about as far off as the measured ones are large. Against films' etch rates it's 27 kJ/mol (30%) off for Si, Ge and their compounds, and 44 (54%) too low for metals' oxides. It orders only 24 of 35 clear pairs of films rightly, and wrongly makes nitride faster than silica in dilute HF, and Ge slower than Si in H₂O₂.", "Water's own path also runs in such a bath, so a barrier above water's doesn't mean that this etchant slows the step."], "members": [{"member": "GeH₂(GeH₃)–H", "note": "Direct. Its record lists a doubt.", "ωB97M-V": 124.3, "PBE0-D3(BJ)": 130.5, "r²SCAN-D4": 126.9, "LC-ωPBE-D3(BJ)": 132.3, "CCSD(T)": 138.6, "ωB97M-V in C-PCM": 121.9}, {"member": "GeH(GeH₃)(OH)–H", "note": "Associative.", "ωB97M-V": 105.7, "PBE0-D3(BJ)": 109.7, "r²SCAN-D4": 104.5, "LC-ωPBE-D3(BJ)": 115.9, "ωB97M-V in C-PCM": 100.4}, {"member": "Ge(GeH₃)(OH)₂–H", "note": "Associative.", "ωB97M-V": 95.0, "PBE0-D3(BJ)": 94.0, "r²SCAN-D4": 85.3, "LC-ωPBE-D3(BJ)": 105.1, "ωB97M-V in C-PCM": 83.3}], "agreement": {"margin": 4.0, "all methods": {"on_each_member's_sign": {"agree": 3, "disagree": 0}, "on_each_pair's_order": {"agree": 3, "disagree": 0}}, "PBE0-D3(BJ) against ωB97M-V": {"on_each_member's_sign": {"agree": 3, "disagree": 0}, "on_each_pair's_order": {"agree": 3, "disagree": 0}, "mean_difference": 3.07, "mean_absolute_difference_as_percent_of_the_mean_size": 3.4, "mean_absolute_difference_in_changes_between_members_as_percent_of_their_mean_size": 24.6}, "r²SCAN-D4 against ωB97M-V": {"on_each_member's_sign": {"agree": 3, "disagree": 0}, "on_each_pair's_order": {"agree": 3, "disagree": 0}, "mean_difference": -2.77, "mean_absolute_difference_as_percent_of_the_mean_size": 4.2, "mean_absolute_difference_in_changes_between_members_as_percent_of_their_mean_size": 42.0}, "LC-ωPBE-D3(BJ) against ωB97M-V": {"on_each_member's_sign": {"agree": 3, "disagree": 0}, "on_each_pair's_order": {"agree": 3, "disagree": 0}, "mean_difference": 9.43, "mean_absolute_difference_as_percent_of_the_mean_size": 8.7, "mean_absolute_difference_in_changes_between_members_as_percent_of_their_mean_size": 7.5}, "ωB97M-V in C-PCM against ωB97M-V": {"on_each_member's_sign": {"agree": 3, "disagree": 0}, "on_each_pair's_order": {"agree": 3, "disagree": 0}, "mean_difference": -6.47, "mean_absolute_difference_as_percent_of_the_mean_size": 6.0, "mean_absolute_difference_in_changes_between_members_as_percent_of_their_mean_size": 31.7}}}, {"quantity": "the path's highest free energy above the separate reactants at 25 °C, in kJ/mol", "methods_and_checks": ["Each cluster is a free molecule, whose name gives the bond that breaks after a dash, or as atoms 1 and 2 of its SMILES, and one step's rate isn't a film's etch rate. The functionals' values are def2-TZVPD single points by PySCF 2.15.1, in SMD water unless another continuum is named, on B3LYP-D4's structures, which a learned potential proposed, and with B3LYP-D4's vibrations. Any CCSD(T) is Psi4 1.11's DLPNO, with MP2's correction to the basis limit and ωB97M-V's solvation. The separate reactants are the cluster alone, and the etchant with its waters, each at 1 mol/L but for water, which is pure. Every method's barrier is along the path whose top is the lowest found by ωB97M-V, though it may start from a minimum beside that path, and every method's highest free energy is on that same path, which needn't be the lowest by the other methods. These calculations missed their check against measurements. ωB97M-V's barriers are 13 kJ/mol (17%) off on average for molecules in water, and order 49 of 53 clearly different pairs rightly, but its differences are about as far off as the measured ones are large. Against films' etch rates it's 27 kJ/mol (30%) off for Si, Ge and their compounds, and 44 (54%) too low for metals' oxides. It orders only 24 of 35 clear pairs of films rightly, and wrongly makes nitride faster than silica in dilute HF, and Ge slower than Si in H₂O₂.", "Water's own path also runs in such a bath, so a barrier above water's doesn't mean that this etchant slows the step."], "members": [{"member": "GeH₂(GeH₃)–H", "ωB97M-V": 124.3, "PBE0-D3(BJ)": 130.5, "r²SCAN-D4": 126.9, "LC-ωPBE-D3(BJ)": 132.3, "CCSD(T)": 138.6, "ωB97M-V in C-PCM": 121.9}, {"member": "GeH(GeH₃)(OH)–H", "ωB97M-V": 105.7, "PBE0-D3(BJ)": 109.7, "r²SCAN-D4": 104.5, "LC-ωPBE-D3(BJ)": 115.9, "ωB97M-V in C-PCM": 100.4}, {"member": "Ge(GeH₃)(OH)₂–H", "ωB97M-V": 95.0, "PBE0-D3(BJ)": 94.0, "r²SCAN-D4": 85.3, "LC-ωPBE-D3(BJ)": 105.1, "ωB97M-V in C-PCM": 83.3}], "agreement": {"margin": 4.0, "all methods": {"on_each_member's_sign": {"agree": 3, "disagree": 0}, "on_each_pair's_order": {"agree": 3, "disagree": 0}}, "PBE0-D3(BJ) against ωB97M-V": {"on_each_member's_sign": {"agree": 3, "disagree": 0}, "on_each_pair's_order": {"agree": 3, "disagree": 0}, "mean_difference": 3.07, "mean_absolute_difference_as_percent_of_the_mean_size": 3.4, "mean_absolute_difference_in_changes_between_members_as_percent_of_their_mean_size": 24.6}, "r²SCAN-D4 against ωB97M-V": {"on_each_member's_sign": {"agree": 3, "disagree": 0}, "on_each_pair's_order": {"agree": 3, "disagree": 0}, "mean_difference": -2.77, "mean_absolute_difference_as_percent_of_the_mean_size": 4.2, "mean_absolute_difference_in_changes_between_members_as_percent_of_their_mean_size": 42.0}, "LC-ωPBE-D3(BJ) against ωB97M-V": {"on_each_member's_sign": {"agree": 3, "disagree": 0}, "on_each_pair's_order": {"agree": 3, "disagree": 0}, "mean_difference": 9.43, "mean_absolute_difference_as_percent_of_the_mean_size": 8.7, "mean_absolute_difference_in_changes_between_members_as_percent_of_their_mean_size": 7.5}, "ωB97M-V in C-PCM against ωB97M-V": {"on_each_member's_sign": {"agree": 3, "disagree": 0}, "on_each_pair's_order": {"agree": 3, "disagree": 0}, "mean_difference": -6.47, "mean_absolute_difference_as_percent_of_the_mean_size": 6.0, "mean_absolute_difference_in_changes_between_members_as_percent_of_their_mean_size": 31.7}}}]}